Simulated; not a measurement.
{"formula": "AcBrCl2", "space_group": "Pm", "property": "Bader charges", "method": {"name": "r²SCAN+rVV10, with Bader's analysis of the density", "program": "our DFT code", "known_error": "In our tests on over 100 crystals, our DFT code's and VASP's mean charges of an element differed by 0.01 e in the median, and by about 0.3 e at most, in perchlorates, where our DFT code's match a calculation with all the electrons."}, "notes": ["A Bader charge is not an oxidation state: in a salt it's usually smaller, and in an alloy it also counts how the atoms share the space.", "Our own script averages the atoms' charges, and gives any maximum of the density on a bond between two like atoms of a non-metal or metalloid to those atoms.", "The values leave out spin–orbit coupling.", "The remaining notes are on the crystal's structure and ground state.", "The gap of a halide in r²SCAN+rVV10 is typically 25 to 35% too narrow, by our tests.", "With spin–orbit coupling a gap in r²SCAN+rVV10 is usually too narrow, so it needn't be nearer the real one than the gap without."], "structure": {"cell": {"a": 7.657, "b": 4.6, "c": 7.76, "beta": 118.53}, "sites": [["Ac", "1a", 0, 0, 0], ["Ac", "1b", 0.331, 0.5, 0.6649], ["Br", "1a", 0.0221, 0, 0.416], ["Br", "1a", 0.5833, 0, 0.6062], ["Cl", "1a", 0.3641, 0, 0.9382], ["Cl", "1b", 0.2642, 0.5, 0.2416], ["Cl", "1b", 0.7424, 0.5, 0.0154], ["Cl", "1b", 0.9809, 0.5, 0.7382]], "relaxed_in": "r²SCAN+rVV10", "starting_structure": "a guess, made by putting other elements into another crystal's structure, and relaxing or resizing it with learned potentials"}, "values": {"mean_charges_e": {"Ac": 2.24, "Br": -0.71, "Cl": -0.77}, "mean_basin_volumes_Å3": {"Ac": 23.1, "Br": 34.9, "Cl": 28.9}}, "ground_state": {"method": "r²SCAN+rVV10", "program": "our DFT code", "energy_above_hull_meV_per_atom": 2, "magnetic_order": "none"}, "notes_on_the_results": {"notes": ["The basins leave out 4% of the cell, where the density is under 0.001 electrons per bohr³."]}, "run_times": {"this_property": ["Our DFT code, r²SCAN+rVV10 single point with Bader charges (8 atoms, 150 k-points): 80 s on 4 vCPUs (Intel Xeon)."]}}